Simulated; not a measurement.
{"formula": "CmSbO4", "space_group": "P2_1/c", "property": "magnetic ground state among collinear orders", "method": {"name": "r²SCAN", "program": "dft", "known_error": "On compounds of Ce, Yb and the actinides in our tests, it told rightly whether a magnet has a net moment or is an antiferromagnet in 29 of 41, and gave moments to 30 of 43 that have no magnetic order."}, "notes": ["The moments are spins alone, and a site's is that within a sphere whose radius is about 0.4 of its atom's shortest bond.", "The values with spin–orbit coupling rest on a further run, with no atom moved and the spins started along c. All the others leave it out.", "Rough estimates, from structures that learned potentials relaxed, put some other structures of this formula higher, and DFT didn't calculate them.", "Nearly all the compounds of Cm from which the hull is built are copies of like elements' compounds, so a missing competing phase is likelier than usual.", "The gap in r²SCAN is typically 20 to 30% too narrow, by our tests.", "With spin–orbit coupling a gap in r²SCAN is usually too narrow, so it needn't be nearer the real one than the gap without."], "caution": "Some of these results are doubtful; see the notes after them.", "values": {"magnetic_order": "antiferromagnetic", "kind_of_order_is_decided_in_this_method": true, "net_moment_μB_per_formula_unit": 0.0, "site_moments_μB": {"Cm": [6.36, -6.36]}, "with_spin_orbit": {"sizes_of_spin_moments_μB": {"Cm": 6.18}}, "without_it_on_the_same_k_points": {"sizes_of_spin_moments_μB": {"Cm": 6.36}}, "list_of_orders": [{"order": "the ground state's order (spins opposed in all of the Cm–Cm pairs at 3.83 Å, none at 3.89 Å and none at 5.89 Å)", "energy_meV_per_magnetic_atom": -9.5}, {"order": "spins opposed in all of the Cm–Cm pairs at 3.83 Å, none at 3.89 Å and all at 5.89 Å", "energy_meV_per_magnetic_atom": -9.5}, {"order": "spins opposed in all of the Cm–Cm pairs at 3.83 Å, all at 3.89 Å and none at 5.89 Å", "energy_meV_per_magnetic_atom": -9.3}, {"order": "spins opposed in all of the Cm–Cm pairs at 3.83 Å, all at 3.89 Å and all at 5.89 Å", "energy_meV_per_magnetic_atom": -9.3}, {"order": "parallel spins", "energy_meV_per_magnetic_atom": 0}]}, "structure": {"cell": {"a": 7.692, "b": 5.486, "c": 7.631, "beta": 100.15}, "sites": [["Cm", "4e", 0.149, 0.2247, 0.3966], ["Sb", "4e", 0.3376, 0.7321, 0.1981], ["O", "4e", 0.1191, 0.5259, 0.1748], ["O", "4e", 0.1759, 0.0009, 0.1275], ["O", "4e", 0.3321, 0.6369, 0.9444], ["O", "4e", 0.4387, 0.0888, 0.7986]], "relaxed_in": "r²SCAN", "starting_structure": "a guess, made by putting other elements into another crystal's structure, with its cell estimated from like compounds, by learned potentials and a fit to DFT's volumes"}, "ground_state": {"method": "r²SCAN", "program": "dft", "energy_above_hull_meV_per_atom": 0}, "notes_on_the_results": {"notes": ["By their coarse meshes of k-points, the list's energies can be several meV off.", "Spins are opposed in all of the Cm–Cm pairs at 3.83 Å and in none at 3.89 Å. The spins form alternating (101) layers, 2.5 Å apart.", "This is the lowest state found from 14 collinear starts. The list's distances and energies, per Cm, are from rougher runs with fewer k-points, on the structure relaxed from parallel spins. With the two compared states relaxed and with the full k-points, this state lies 9.6 meV per Cm below parallel spins. The list leaves out further states, from −9.2 up."]}}